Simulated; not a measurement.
{"formula": "Ca2Ru2O7", "space_group": "Ima2", "property": "surface energy and band edges", "of": {"face": "(1 0 1)", "terminations": ["O, with O at 0.45 Å and 2 O at 0.94 Å beneath it as cut", "O, with 2 O at 0.51 Å and Ca2Ru2 at 1.06 Å beneath it as cut"]}, "method": {"name": "r²SCAN on a slab", "program": "dft"}, "notes": ["The cut breaks 10.9 Ca–O (2.36 to 2.79 Å) and 6.6 Ru–O (1.92 to 1.98 Å) bonds per nm², for the two new faces together.", "The slab's two sides differ, so its energy and stress are their means, and any pair of numbers is in the order of the terminations.", "The slab is bare and stoichiometric. A learned potential (PET-OMat) chose its cut.", "The remaining notes are on the crystal's structure and ground state.", "r²SCAN can choose the wrong magnetic order, or give one to a crystal that really has none."], "caution": "Some of these results are doubtful; see the notes after them.", "structure": {"cell": {"a": 10.087, "b": 7.385, "c": 7.158}, "sites": [["Ca", "4a", 0, 0, 0], ["Ca", "4b", 0.25, 0.2316, 0.2523], ["Ru", "4a", 0, 0, 0.5037], ["Ru", "4b", 0.25, 0.7497, 0.7536], ["O", "4b", 0.25, 0.6631, 0.5013], ["O", "8c", 0.0949, 0.229, 0.5], ["O", "8c", 0.1173, 0.57, 0.2031], ["O", "8c", 0.1186, 0.5609, 0.7931]], "relaxed_in": "r²SCAN", "starting_structure": "a guess, made by putting other elements into another crystal's structure, and relaxing or resizing it with learned potentials", "slab": {"atoms": 132, "thickness_A": 17.5, "surface_cell": {"a": 7.38, "b": 12.37, "gamma": 90.0}}}, "values": {"mean_surface_energy_J_per_m2": null, "ionisation_energy_eV": null, "electron_affinity_eV": null}, "ground_state": {"method": "r²SCAN", "program": "dft", "energy_above_hull_meV_per_atom": 0, "magnetic_order": "antiferromagnetic"}, "notes_on_the_results": {"notes": ["As cut, the slab has an electric field inside, from a polar cut or from charge that passes between its sides, and it wasn't relaxed. Another termination of this face needn't have one. Such a field tilts a slab's levels, and makes its energy depend on its thickness. So its figures are unreliable, and none is given as a value.", "The remaining notes are on the crystal's structure and ground state.", "The crystal's relaxation began in space group Imma with 22 atoms in the primitive cell, and didn't keep that symmetry.", "Without a U, the gap in r²SCAN of a compound with moments on an open d shell can be several times too narrow.", "The ground state leaves out spin–orbit coupling, which is strong on Ru, and can change or remove the moments, and with them the order and any gap."], "on_the_method": {"known_error": "None applies, since it gives no value."}}, "run_times": {"this_property": ["The learned potential PET-OMat, first guess at the structure, which DFT may not use (44 atoms): 9 s on 4 vCPUs (Intel Xeon).", "The learned potential PET-OMat, screening and relaxations of candidate slabs, 5 runs: from 2.6 min (at most 96 atoms, 1 face) to 10 min (at most 200 atoms, 5 faces) on 16 vCPUs (AMD EPYC), summing to 30 min.", "r²SCAN single point, 21 runs (spin-polarised): from 34 s (44 atoms, 60 k-points) to 21 min (132 atoms, 9 k-points, cell with vacuum) on 16 vCPUs (AMD EPYC), summing to 1.8 h.", "r²SCAN single point, 7 runs (132 atoms, spin-polarised, cell with vacuum): from 7.1 min to 19 min (both of those: 40 k-points) on 32 vCPUs (AMD EPYC), summing to 98 min.", "r²SCAN relaxation in a fixed cell, 7 runs (spin-polarised, cell with vacuum): from 2.9 min (88 atoms, 12 k-points, 7 steps) to 16 min (132 atoms, 15 k-points, 7 steps) on 16 vCPUs (AMD EPYC), summing to 50 min.", "r²SCAN relaxation in a fixed cell (132 atoms, 18 k-points, spin-polarised, cell with vacuum, 15 steps): 16 min on 32 vCPUs (AMD EPYC).", "HSE06 single point with band energies (44 atoms, 18 k-points, bands at 6 k-points, spin-polarised): 1.7 min on 32 vCPUs (AMD EPYC).", "r²SCAN single point with band energies, 3 runs (spin-polarised): from 12 s (44 atoms, 18 k-points, bands at 1 k-point) to 8.2 min (132 atoms, 12 k-points, bands at 17 k-points, cell with vacuum) on 16 vCPUs (AMD EPYC), summing to 8.9 min.", "r²SCAN single point with band energies (132 atoms, 40 k-points, bands at 17 k-points, spin-polarised, cell with vacuum): 16 min on 32 vCPUs (AMD EPYC).", "HSE06 single point, 2 runs (88 atoms, 6 k-points, spin-polarised, cell with vacuum): 9.1 to 9.8 min each on 32 vCPUs (AMD EPYC).", "HSE06 single point (88 atoms, 6 k-points, spin-polarised, cell with vacuum): 13 min on 16 vCPUs (AMD EPYC).", "Together these used 137 vCPU-hours.", "These runs were for 8 cuts of its faces together."]}}